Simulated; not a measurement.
{"material": "Pmc2₁ AlInN₂(110) [wurtzite (10-10)] on Fmmm Rb₂P₃(111)", "family": "junctions of semiconductors and insulators", "design": {"substrate": "Rb2P3", "film": "AlInN2", "fit": 1}, "method": "One abrupt interface between two stoichiometric slabs in vacuum, at 0 K, with the film strained to the substrate. Indices are on the axes of each space group's standard setting. Each crystal was relaxed beforehand in r²SCAN+rVV10 in VASP. The learned potential PET-MAD ranked its faces and endings, and with D3 chose the arrangement, and but for magnetic metals and some other magnets set the film's thinning and inner displacements and each slab's far face, which DFT holds as they are. r²SCAN+rVV10 in our DFT code (PAW, 480 eV, dipole correction) relaxed up to 6 Å on each side of the interface, and the same atoms of each slab alone, for up to three pairs of endings. The values are those of the pair with the highest work of separation less the cost of its two cuts, which is the potential's less what the bare slabs gain in DFT. Band edges are those of the unstrained bulk crystals in HSE06, plus any spin–orbit shift from r²SCAN in VASP, lined up by the atoms' potentials in each slab's middle, and followed to the interface along any field there.", "check_against_measurements": {"summary": "The valence offsets were compared with published measurements on 103 pairs, whatever face was measured, and the conduction offsets on 40, many of them derived from measured gaps. They were 0.91 and 0.93 eV off (root mean square). Half of the valence offsets were within 0.38 eV, but 19 missed by over 1 eV, and the worst by 3.9 eV. Sorted afterwards, those with a face that is said to be made neutral by a partly filled plane, or with a warning of a field, did no better than predicting no change, and those with a gap of over 6 eV were about 1.2 eV off. The work and the dipole are unchecked. About a fifth of the library was added after this comparison: most of its magnets, ordered alloys and semimetals, every crystal of over 24 atoms, and those with Pr, Nd or a noble gas.", "properties": {"valence offset": {"bar": "missed, with a mean error in a change of 0.92 eV, against a bar of 0.35 and 1.76 for predicting no change", "least_change_taken_as_resolved": "0.95 eV"}, "conduction offset": {"bar": "missed, with a mean error in a change of 0.70 eV, against a bar of 0.35 and 1.42 for predicting no change", "least_change_taken_as_resolved": "0.95 eV"}}}, "warnings": ["AlInN₂ is a small ordered cell, which stands for a crystal whose mixed atoms are usually disordered. Its gap and band edges may differ from a random one's by a few tenths of an eV.", "Nothing tests how far the two crystals would react in time, or whether this interface could be grown. Other faces, endings or oxygen contents can give very different values."], "substrate": {"formula": "Rb2P3", "space_group": "Fmmm", "lattice_lengths_A": [8.96, 9.588, 14.57], "face": "(111)", "cells_in_the_ending": 1, "outer_planes_before_relaxing": "Rb₂P, P₂ at 0.8 Å, P₂ at 2.5 Å", "on_the_relaxed_bare_face": "each element's outermost atom lies at a depth of 0.0 Å for P and 0.1 Å for Rb", "hse06_gap_eV": 1.36, "r2scan_rvv10_gap_without_spin_orbit_coupling_eV": 0.94, "spin_orbit_coupling_included": true, "bare_ionisation_energy_eV": 2.76, "bare_electron_affinity_eV": 1.41}, "film": {"formula": "AlInN2", "space_group": "Pmc2_1", "lattice_lengths_A": [3.288, 5.762, 5.368], "face": "(110)", "cells_in_the_ending": 1, "outer_planes_before_relaxing": "AlInN₂, AlInN₂ at 1.0 Å, AlInN₂ at 2.9 Å", "on_the_relaxed_bare_face": "each element's outermost atom lies at a depth of 0.0 Å for N, 0.0 Å for In and 0.4 Å for Al", "note": "The lattice lengths are the unstrained crystal's, and the bare levels the strained film's.", "hse06_gap_eV": 2.51, "r2scan_rvv10_gap_without_spin_orbit_coupling_eV": 1.75, "spin_orbit_coupling_included": true, "bare_ionisation_energy_eV": 6.11, "bare_electron_affinity_eV": 3.6}, "fit": "3 cells of AlInN₂(110) on 2 of Rb₂P₃(111), with [1-10] along [1-10], in 104.8 Å² and 248 atoms; the film is strained by +0.4% and −2.3% in the plane and +0.9% along its normal", "values": {"valence_offset_eV": -1.63, "conduction_offset_eV": -0.48, "work_of_separation_J_per_m2": 0.75, "shortest_distance_across_A": 1.73, "interface_dipole_eV": 1.72, "alignment": "staggered (type II), with the lower conduction edge in AlInN₂ and the higher valence edge in Rb₂P₃"}, "standard_errors": {}, "definitions": {"valence_offset_eV": "The film's valence edge less the substrate's.", "conduction_offset_eV": "The film's conduction edge less the substrate's.", "work_of_separation_J_per_m2": "The energy to part the interface into two relaxed slabs, with the film still strained.", "shortest_distance_across_A": "The shortest distance between an atom of the substrate and one of the film.", "interface_dipole_eV": "How far joining raises the film's levels against the substrate's, from where a common vacuum level puts them."}, "search": ["the learned potential PET-MAD, with D3's dispersion, relaxed 32 placings, and has a work of separation of 0.84 J/m² for this one", "Rb₂P₃ ends, before relaxing and in one cell of its face, in Rb₂P, P₂ at 0.8 Å, P₂ at 2.5 Å", "AlInN₂ ends, before relaxing and in one cell of its face, in AlInN₂, AlInN₂ at 1.0 Å, AlInN₂ at 2.9 Å", "AlInN₂'s indices are on its ordered cell's axes, and its (110) is the (10-10) face of its parent wurtzite"], "other_endings": [], "bonding": "shortest distance across 1.73 Å (N–P, the film's atom first); contacts within 1.17 times their covalent radii and 0.7 Å of both atoms' shortest: N–P 1.0 per nm² at 1.73 Å, Al–P 1.0 per nm² at 2.57 Å, In–P 1.9 per nm² at 2.68–2.90 Å, N–Rb 5.7 per nm² at 2.79–3.29 Å, Al–Rb 2.9 per nm² at 3.23–3.47 Å, In–Rb 1.0 per nm² at 3.41 Å", "structure": {"cell_A": [[6.562, 0.0, 0.0], [-0.444, 15.973, 0.0], [0.0, 0.0, 56.0]], "symbols": "Rb P Rb P P P P Rb P Rb Rb P Rb P P P P Rb P Rb Rb P Rb P P P P Rb P Rb Rb P Rb P P P P Rb P Rb Rb P Rb P P P P Rb P Rb Rb P Rb P P P P Rb P Rb Rb P Rb P P P P Rb P Rb Rb P Rb P P P P Rb P Rb N In Al N N Al In N N In Al N N Al In N N In Al N N Al In N N In Al N N Al In N N In Al N N Al In N N In Al N N Al In N N In Al N N Al In N N In Al N N Al In N N In Al N N Al In N N In Al N N Al In N N In Al N N Al In N N In Al N N Al In N N In Al N N Al In N N In Al N N Al In N N In Al N N Al In N N In Al N N Al In N N In Al N N Al In N N In Al N N Al In N N In Al N N Al In N N In Al N N Al In N N In Al N N Al In N", "substrate_atoms": 80, "positions_from_the_learned_potential_A": [[3.23, 2.04, 7.15], [6.48, 0.91, 7.14], [5.07, 6.06, 7.45], [1.76, 7.36, 8.0], [6.44, 2.89, 7.96], [0.45, 7.83, 9.65], [5.2, 3.35, 9.67], [1.92, 4.69, 10.35], [3.94, 1.82, 10.52], [0.62, 0.66, 10.54], [0.2, 7.46, 13.13], [3.44, 6.28, 13.13], [5.45, 3.39, 13.31], [2.17, 4.74, 13.92], [0.38, 0.26, 14.01], [0.9, 5.17, 15.6], [5.67, 0.69, 15.69], [2.39, 2.04, 16.3], [0.9, 7.13, 16.48], [4.14, 5.95, 16.49], [0.64, 4.78, 19.1], [3.88, 3.6, 19.1], [5.9, 0.7, 19.28], [2.61, 2.05, 19.89], [3.88, 5.56, 19.98], [1.35, 2.49, 21.57], [2.61, 6.0, 21.66], [5.9, 7.35, 22.27], [1.35, 4.45, 22.45], [4.59, 3.27, 22.46], [0.99, 2.05, 25.0], [4.27, 0.83, 24.96], [2.93, 6.08, 25.35], [6.21, 7.5, 25.99], [4.22, 2.78, 25.8], [5.31, 7.77, 27.96], [2.99, 3.3, 27.45], [6.28, 4.49, 27.91], [1.97, 1.66, 28.46], [4.96, 0.1, 28.35], [-0.27, 10.03, 7.15], [2.98, 8.9, 7.14], [1.57, 14.05, 7.45], [4.82, 15.35, 8.0], [2.94, 10.88, 7.96], [3.51, 15.81, 9.65], [1.7, 11.34, 9.67], [4.98, 12.68, 10.35], [0.44, 9.8, 10.52], [3.68, 8.65, 10.54], [3.26, 15.45, 13.13], [-0.07, 14.27, 13.13], [1.95, 11.37, 13.31], [5.23, 12.72, 13.92], [3.44, 8.24, 14.01], [3.96, 13.16, 15.6], [2.17, 8.68, 15.69], [5.45, 10.03, 16.3], [3.96, 15.12, 16.48], [0.64, 13.94, 16.49], [3.7, 12.77, 19.1], [0.38, 11.59, 19.1], [2.39, 8.69, 19.28], [5.67, 10.04, 19.89], [0.38, 13.55, 19.98], [4.41, 10.48, 21.57], [5.67, 13.98, 21.66], [2.39, 15.33, 22.27], [4.41, 12.44, 22.45], [1.08, 11.26, 22.46], [4.3, 10.18, 25.15], [0.93, 9.03, 25.15], [5.87, 13.94, 25.24], [2.49, 15.32, 25.73], [1.0, 10.99, 26.09], [1.21, 15.77, 27.4], [6.13, 11.37, 27.79], [2.88, 12.84, 28.05], [5.16, 9.8, 28.98], [2.02, 8.76, 28.19], [4.88, 1.46, 48.86], [4.44, 15.39, 48.82], [1.1, 15.42, 48.5], [1.33, 1.16, 48.82], [-0.39, 14.47, 48.07], [6.15, 12.59, 48.01], [2.76, 12.59, 47.99], [2.67, 14.75, 47.81], [6.5, 1.49, 46.09], [6.02, 15.3, 46.02], [2.71, 15.31, 45.94], [2.95, 1.2, 45.94], [1.22, 14.51, 45.15], [1.18, 12.63, 45.09], [4.4, 12.61, 45.03], [4.25, 14.78, 44.96], [1.53, 1.5, 43.23], [1.08, 15.31, 43.19], [4.3, 15.3, 43.11], [4.55, 1.19, 43.04], [2.83, 14.52, 42.27], [2.77, 12.65, 42.21], [6.01, 12.62, 42.13], [5.86, 14.79, 42.09], [3.14, 1.5, 40.35], [2.69, 15.31, 40.3], [5.92, 15.3, 40.23], [6.16, 1.19, 40.16], [4.44, 14.52, 39.39], [4.39, 12.65, 39.33], [1.06, 12.62, 39.25], [0.91, 14.79, 39.21], [4.76, 1.5, 37.47], [4.31, 15.31, 37.42], [0.97, 15.3, 37.35], [1.21, 1.19, 37.28], [6.05, 14.52, 36.51], [6.0, 12.65, 36.45], [2.67, 12.62, 36.37], [2.53, 14.79, 36.33], [6.35, 1.49, 34.58], [5.94, 15.3, 34.52], [2.57, 15.29, 34.47], [2.84, 1.19, 34.39], [1.12, 14.51, 33.58], [1.01, 12.65, 33.62], [4.33, 12.65, 33.53], [4.12, 14.81, 33.45], [1.4, 1.44, 31.77], [0.99, 15.27, 31.52], [4.18, 15.25, 31.56], [4.46, 1.17, 31.38], [2.75, 14.43, 30.67], [2.63, 12.75, 31.23], [5.92, 12.7, 30.49], [5.72, 14.75, 30.64], [4.73, 6.78, 48.86], [4.74, 4.75, 48.82], [1.4, 4.77, 48.5], [1.18, 6.48, 48.82], [-0.09, 3.83, 48.07], [6.44, 1.94, 48.01], [3.05, 1.95, 47.99], [2.97, 4.1, 47.81], [6.35, 6.81, 46.09], [6.32, 4.65, 46.02], [3.0, 4.66, 45.94], [2.8, 6.52, 45.94], [1.52, 3.86, 45.15], [1.47, 1.98, 45.09], [4.69, 1.96, 45.03], [4.54, 4.14, 44.96], [1.38, 6.82, 43.23], [1.38, 4.66, 43.19], [4.6, 4.65, 43.11], [4.4, 6.52, 43.04], [3.12, 3.88, 42.27], [3.07, 2.0, 42.21], [6.31, 1.97, 42.13], [6.16, 4.14, 42.09], [3.0, 6.82, 40.35], [2.99, 4.66, 40.3], [6.21, 4.65, 40.23], [6.02, 6.52, 40.16], [4.73, 3.88, 39.39], [4.68, 2.0, 39.33], [1.36, 1.97, 39.25], [1.21, 4.14, 39.21], [4.61, 6.82, 37.47], [4.6, 4.66, 37.42], [1.26, 4.65, 37.35], [1.07, 6.52, 37.28], [6.35, 3.88, 36.51], [6.29, 2.0, 36.45], [2.97, 1.97, 36.37], [2.82, 4.14, 36.33], [6.22, 6.79, 34.62], [6.21, 4.61, 34.53], [2.87, 4.64, 34.49], [2.68, 6.53, 34.37], [1.41, 3.85, 33.64], [1.34, 1.99, 33.61], [4.57, 1.97, 33.48], [4.41, 4.15, 33.48], [1.16, 6.78, 31.76], [1.35, 4.61, 31.63], [4.45, 4.62, 31.6], [4.3, 6.51, 31.52], [3.05, 3.83, 30.74], [2.9, 2.05, 30.83], [6.24, 2.15, 30.74], [6.05, 4.24, 30.71], [4.59, 12.11, 48.86], [4.59, 10.07, 48.82], [1.25, 10.09, 48.5], [1.03, 11.81, 48.82], [-0.24, 9.15, 48.07], [6.3, 7.27, 48.01], [2.9, 7.27, 47.99], [2.82, 9.43, 47.81], [6.2, 12.13, 46.09], [6.17, 9.97, 46.02], [2.85, 9.99, 45.94], [2.65, 11.85, 45.94], [1.37, 9.19, 45.15], [1.33, 7.31, 45.09], [4.54, 7.28, 45.03], [4.4, 9.46, 44.96], [1.24, 12.15, 43.23], [1.23, 9.98, 43.19], [4.45, 9.97, 43.11], [4.26, 11.84, 43.04], [2.98, 9.2, 42.27], [2.92, 7.33, 42.21], [6.16, 7.29, 42.13], [6.01, 9.47, 42.09], [2.85, 12.15, 40.35], [2.84, 9.98, 40.3], [6.06, 9.97, 40.23], [5.87, 11.84, 40.16], [4.59, 9.2, 39.39], [4.53, 7.33, 39.33], [1.21, 7.29, 39.25], [1.06, 9.47, 39.21], [4.46, 12.15, 37.47], [4.45, 9.98, 37.42], [1.11, 9.97, 37.35], [0.92, 11.84, 37.28], [6.2, 9.2, 36.51], [6.14, 7.33, 36.45], [2.82, 7.29, 36.37], [2.67, 9.47, 36.33], [6.07, 12.12, 34.61], [6.06, 9.97, 34.55], [2.71, 9.97, 34.47], [2.55, 11.85, 34.36], [1.23, 9.19, 33.6], [1.15, 7.32, 33.62], [4.48, 7.29, 33.55], [4.27, 9.47, 33.47], [1.02, 12.06, 31.76], [1.07, 9.93, 31.6], [4.24, 9.95, 31.62], [4.18, 11.82, 31.47], [2.82, 9.13, 30.78], [2.77, 7.41, 31.2], [6.04, 7.09, 30.46], [5.78, 9.41, 30.55]], "relaxed_positions_A": [[3.23, 2.04, 7.15], [6.48, 0.91, 7.14], [5.07, 6.06, 7.45], [1.76, 7.36, 8.0], [6.44, 2.89, 7.96], [0.45, 7.83, 9.65], [5.2, 3.35, 9.67], [1.92, 4.69, 10.35], [3.94, 1.82, 10.52], [0.62, 0.66, 10.54], [0.2, 7.46, 13.13], [3.44, 6.28, 13.13], [5.45, 3.39, 13.31], [2.17, 4.74, 13.92], [0.38, 0.26, 14.01], [0.9, 5.17, 15.6], [5.67, 0.69, 15.69], [2.39, 2.04, 16.3], [0.9, 7.13, 16.48], [4.14, 5.95, 16.49], [0.64, 4.78, 19.1], [3.88, 3.6, 19.1], [5.9, 0.7, 19.28], [2.61, 2.05, 19.89], [3.88, 5.56, 19.98], [1.35, 2.49, 21.57], [2.61, 6.0, 21.66], [5.9, 7.35, 22.27], [1.35, 4.45, 22.45], [4.59, 3.27, 22.46], [0.92, 2.07, 25.01], [4.12, 0.87, 24.95], [2.81, 6.12, 25.3], [5.93, 7.67, 25.89], [4.15, 2.76, 25.9], [5.36, 7.75, 27.98], [2.89, 3.3, 27.54], [6.17, 4.53, 27.91], [1.86, 1.63, 28.54], [4.86, 0.06, 28.34], [-0.27, 10.03, 7.15], [2.98, 8.9, 7.14], [1.57, 14.05, 7.45], [4.82, 15.35, 8.0], [2.94, 10.88, 7.96], [3.51, 15.81, 9.65], [1.7, 11.34, 9.67], [4.98, 12.68, 10.35], [0.44, 9.8, 10.52], [3.68, 8.65, 10.54], [3.26, 15.45, 13.13], [-0.07, 14.27, 13.13], [1.95, 11.37, 13.31], [5.23, 12.72, 13.92], [3.44, 8.24, 14.01], [3.96, 13.16, 15.6], [2.17, 8.68, 15.69], [5.45, 10.03, 16.3], [3.96, 15.12, 16.48], [0.64, 13.94, 16.49], [3.7, 12.77, 19.1], [0.38, 11.59, 19.1], [2.39, 8.69, 19.28], [5.67, 10.04, 19.89], [0.38, 13.55, 19.98], [4.41, 10.48, 21.57], [5.67, 13.98, 21.66], [2.39, 15.33, 22.27], [4.41, 12.44, 22.45], [1.08, 11.26, 22.46], [4.22, 10.31, 25.09], [0.98, 9.02, 25.21], [5.8, 13.98, 25.19], [2.44, 15.31, 25.76], [0.87, 11.11, 25.99], [1.1, 15.76, 27.42], [6.09, 11.41, 27.81], [2.84, 12.84, 28.01], [5.21, 9.79, 29.0], [2.06, 8.82, 28.14], [4.93, 1.44, 48.88], [4.49, 15.38, 48.84], [1.15, 15.4, 48.53], [1.38, 1.14, 48.85], [-0.34, 14.46, 48.09], [6.2, 12.57, 48.04], [2.81, 12.58, 48.02], [2.72, 14.73, 47.84], [6.55, 1.47, 46.12], [6.07, 15.28, 46.04], [2.76, 15.3, 45.97], [3.0, 1.18, 45.96], [1.27, 14.49, 45.18], [1.23, 12.62, 45.11], [4.45, 12.59, 45.05], [4.3, 14.77, 44.99], [1.58, 1.48, 43.26], [1.13, 15.29, 43.21], [4.35, 15.28, 43.14], [4.6, 1.18, 43.06], [2.88, 14.51, 42.3], [2.82, 12.64, 42.23], [6.06, 12.6, 42.15], [5.91, 14.77, 42.12], [3.19, 1.48, 40.38], [2.74, 15.29, 40.33], [5.97, 15.28, 40.26], [6.21, 1.18, 40.18], [4.49, 14.51, 39.42], [4.44, 12.64, 39.35], [1.11, 12.6, 39.27], [0.96, 14.77, 39.23], [4.81, 1.48, 37.5], [4.36, 15.29, 37.45], [1.02, 15.28, 37.37], [1.26, 1.18, 37.3], [6.1, 14.51, 36.53], [6.05, 12.64, 36.47], [2.72, 12.6, 36.39], [2.58, 14.77, 36.35], [6.39, 1.47, 34.61], [5.99, 15.28, 34.53], [2.61, 15.27, 34.48], [2.9, 1.17, 34.42], [1.17, 14.48, 33.6], [1.06, 12.62, 33.63], [4.39, 12.63, 33.53], [4.17, 14.79, 33.48], [1.45, 1.42, 31.81], [1.03, 15.24, 31.52], [4.23, 15.22, 31.56], [4.53, 1.15, 31.37], [2.79, 14.4, 30.7], [2.67, 12.72, 31.23], [5.96, 12.64, 30.43], [5.76, 14.7, 30.66], [4.78, 6.77, 48.88], [4.79, 4.73, 48.84], [1.45, 4.75, 48.53], [1.23, 6.46, 48.85], [-0.04, 3.81, 48.09], [6.49, 1.93, 48.04], [3.1, 1.93, 48.02], [3.02, 4.08, 47.84], [6.4, 6.79, 46.12], [6.37, 4.63, 46.04], [3.05, 4.65, 45.97], [2.85, 6.51, 45.96], [1.57, 3.84, 45.18], [1.52, 1.97, 45.11], [4.74, 1.94, 45.05], [4.59, 4.12, 44.99], [1.43, 6.81, 43.26], [1.43, 4.64, 43.21], [4.65, 4.63, 43.14], [4.46, 6.5, 43.06], [3.17, 3.86, 42.3], [3.12, 1.99, 42.23], [6.36, 1.95, 42.15], [6.21, 4.12, 42.12], [3.05, 6.81, 40.38], [3.04, 4.64, 40.33], [6.26, 4.63, 40.26], [6.07, 6.5, 40.18], [4.79, 3.86, 39.42], [4.73, 1.99, 39.35], [1.41, 1.95, 39.27], [1.26, 4.12, 39.23], [4.66, 6.81, 37.5], [4.65, 4.64, 37.45], [1.31, 4.63, 37.37], [1.12, 6.5, 37.3], [6.4, 3.86, 36.53], [6.34, 1.99, 36.47], [3.02, 1.95, 36.39], [2.87, 4.12, 36.35], [6.26, 6.77, 34.65], [6.27, 4.59, 34.54], [2.92, 4.62, 34.5], [2.74, 6.51, 34.41], [1.46, 3.83, 33.67], [1.39, 1.96, 33.63], [4.62, 1.95, 33.45], [4.46, 4.12, 33.5], [1.23, 6.74, 31.82], [1.39, 4.58, 31.65], [4.5, 4.59, 31.61], [4.37, 6.49, 31.54], [3.09, 3.81, 30.76], [2.95, 2.02, 30.84], [6.33, 2.09, 30.66], [6.09, 4.18, 30.74], [4.64, 12.09, 48.88], [4.64, 10.05, 48.84], [1.3, 10.07, 48.53], [1.08, 11.79, 48.85], [-0.19, 9.13, 48.09], [6.35, 7.25, 48.04], [2.95, 7.25, 48.02], [2.87, 9.41, 47.84], [6.25, 12.12, 46.12], [6.22, 9.96, 46.04], [2.9, 9.97, 45.97], [2.7, 11.83, 45.96], [1.42, 9.17, 45.18], [1.38, 7.29, 45.11], [4.59, 7.27, 45.05], [4.45, 9.44, 44.99], [1.29, 12.13, 43.26], [1.28, 9.96, 43.21], [4.5, 9.95, 43.14], [4.31, 11.82, 43.06], [3.03, 9.18, 42.3], [2.97, 7.31, 42.23], [6.21, 7.28, 42.15], [6.06, 9.45, 42.12], [2.9, 12.13, 40.38], [2.89, 9.96, 40.33], [6.11, 9.95, 40.26], [5.92, 11.82, 40.18], [4.64, 9.18, 39.42], [4.58, 7.31, 39.35], [1.26, 7.28, 39.27], [1.11, 9.45, 39.23], [4.51, 12.13, 37.5], [4.5, 9.96, 37.45], [1.16, 9.95, 37.37], [0.97, 11.82, 37.3], [6.25, 9.18, 36.53], [6.2, 7.31, 36.47], [2.87, 7.28, 36.39], [2.72, 9.45, 36.35], [6.11, 12.1, 34.64], [6.11, 9.95, 34.56], [2.75, 9.95, 34.49], [2.59, 11.83, 34.39], [1.28, 9.16, 33.62], [1.21, 7.29, 33.65], [4.53, 7.27, 33.55], [4.32, 9.45, 33.48], [1.06, 12.04, 31.78], [1.11, 9.89, 31.6], [4.27, 9.93, 31.62], [4.22, 11.8, 31.5], [2.86, 9.09, 30.79], [2.82, 7.36, 31.2], [6.12, 7.07, 30.46], [5.81, 9.38, 30.58]], "largest_force_eV_per_A": 0.077}, "run_times": ["structure search with the learned potential PET-MAD and D3 (248 atoms): 686 s on 16 vCPUs (AMD EPYC).", "r²SCAN+rVV10 potentials and edges of a bulk crystal in our DFT code, 2 runs (8 to 10 atoms): 5 to 9 s each on 16 vCPUs (AMD EPYC, Intel Xeon).", "HSE06 band edges of a bulk crystal in our DFT code, 2 runs (8 to 10 atoms): 9 to 11 s each on 16 vCPUs (AMD EPYC).", "r²SCAN+rVV10 relaxation of a slab in our DFT code, 3 runs (80 to 248 atoms): 100 to 1,579 s each on 16 vCPUs (AMD EPYC).", "r²SCAN+rVV10 single point of a slab in our DFT code, 3 runs (80 to 248 atoms): 56 to 619 s each on 16 vCPUs (AMD EPYC, Intel Xeon)."]}